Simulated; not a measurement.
{"subject": "Diffusion of the Mo interstitial along the coincidence interface of tetragonal MoSi2(110) with N-terminated WC-type TaN(0001)", "series": ["Interstitials diffusing along the coincidence interface of tetragonal MoSi2(110) with N-terminated WC-type TaN(0001), in which the moving element changes", "Diffusion of the Mo interstitial along interfaces of MoSi2 (C11b), in which the liner or cap changes"], "method": "Plane-wave PAW r²SCAN, at a cutoff of 510 eV, with no spin–orbit coupling, zero-point energy, tunnelling or entropy. The periodic cell has 141 sites and one defect, 9.0 Å from its images. Its size is fixed, as are the atoms at its second interface, 14.3 Å away through the MoSi2 and 10.5 Å on the other side. The perfect crystal's cell has 81 sites, and meshes that are about as dense. The perfect crystal's lowest form was also relaxed in r²SCAN in a cell of 432 sites. That changes its lowest energy by -0.38 eV in r²SCAN, -0.35 eV in PBEsol and -0.33 eV in RPBE, and the segregation energies count from there. The perfect crystal's barriers are still the smaller cell's. A learned potential proposed the defect's forms and the hops between them, some of several atoms at once, from 4.5 Å into the MoSi2, where heights are negative, to 1.0 Å beyond the interface. An optimiser of ours then relaxed on r²SCAN's forces the forms that might be lowest, and the forms and saddles of the lowest routes, aiming at 0.03 eV/Å, on 6 k-points and with a Gaussian smearing of 0.25 eV. Those runs had no spin. For some lesser hop it found only a path that stays under the route's top, and no saddle. Each relaxed hop was traced from end to end, in steps that move no atom by more than about 1 Å, so a short one may have no points but its ends and its top. No frequencies were calculated. Each energy is a single point on 33 k-points, with a search for lower electronic states, extrapolated from a smearing of 0.15 eV. There the program solves a few k-points and interpolates to the rest, and the search's trials take a coarser mesh. The other methods are such single points on r²SCAN's deciding structures, on 33 k-points, scaled to their own volume of MoSi2: PBEsol (480 eV, lengths × 0.9978) and RPBE (480 eV, lengths × 1.0101). Lengths, charges and moments are r²SCAN's. A route is a chain of hops that carries the defect on without end, at least partly along the named direction, and its migration barrier is its highest point over that defect's lowest form. Forms with Mo on the other element's site, beside an extra atom of that, were sought too, and a barrier counts from one if it's lowest. Hops to them weren't sought systematically, though any that turned up count, and that atom wasn't followed away. The clean interface has the crystal's composition, and a strongly bound defect may mean that a real one doesn't. Each migration barrier counts from the lowest state in its own cell, so where the interface binds the mover it can have a higher one than the crystal and still carry more.", "known_errors": "In random cases without a gap, a second search, twice as hard and on another potential, changed the easiest direction's value by 0.03 eV on average (2% of the mean value), and by over 0.1 eV in 4 of 32, and the other direction's by 0.02 eV on average (1% of the mean value), and by over 0.1 eV in 3 of 32. In tests, mostly of metals' grain boundaries, a new search in a cell of about twice the area changed the easiest direction's value by 0.15 eV on average (8% of the mean value), and by over 0.1 eV in 7 of 12, and the other direction's by 0.13 eV on average (6% of the mean value), and by over 0.1 eV in 3 of 11. One ordered boundary or interface at 0 K isn't a real one, which is more disordered and has many routes. In MoSi2 and WSi2 a defect's energy can converge slowly with the cell's size. So a weak binding's sign may differ at a lower coverage. ", "lab_check": "This sort missed its lab check, of activation energies along wires' interfaces. Differences between liners or caps were off by 0.39 eV, or 128% of their measured size. Real liners and caps are often amorphous, and ours are crystals.", "clean_interface": {"method": "r²SCAN", "surface_cells_of_wire_and_partner": [4, 9], "angle_between_their_shortest_lattice_vectors_deg": 0.1, "wire_strain_percent": 0, "partner_principal_strains_percent": [2.8, 2.5], "wire_thickness_A": 14.3, "partner_thickness_A": 10.6, "wire_atoms_in_a_full_layer": 12, "wire_atoms_added_at_the_interface": 6, "wires_outer_layers": [{"atoms": 6, "spacing_from_the_partners_first_layer_A": 1.35}, {"atoms": 12, "spacing_from_the_partners_first_layer_A": 3.45}], "pairs_across_the_interface": {"Mo-N": {"shortest_A": 2.06, "within_2.7_A": {"pairs_per_nm2": 8.5, "mean_A": 2.26}}, "Mo-Ta": {"shortest_A": 2.85, "within_3.89_A": {"pairs_per_nm2": 7.1, "mean_A": 3.18}}, "Si-N": {"shortest_A": 1.71, "within_2.18_A": {"pairs_per_nm2": 9.9, "mean_A": 1.8}}, "Si-Ta": {"shortest_A": 2.56, "within_3.37_A": {"pairs_per_nm2": 7.1, "mean_A": 2.83}}}, "work_of_parting_one_layer_within_the_wire_J_m2": 4.0, "found_by": "learned potentials' searches over translations and the number of the wire's formula units, with the lowest forms relaxed in r²SCAN. The orientation and termination were chosen, and the interface was kept sharp.", "antisites": "The clean interface already has Si near a site of the crystal's Mo (0.3 Å from the plane). Sites here are named by their atoms in the clean cell. So a guest or vacancy in such an atom's place is really on the other sublattice, and its binding includes that antisite's removal, while the other element in its place restores the crystal's order."}, "doubts": ["Some of these results are doubtful; see the notes after them."], "in_the_perfect_crystal": [{"defect": "the Mo interstitial", "searched": {"PET-MAD": {"starts": 139, "forms": 4, "paths": 964}, "r²SCAN": {"forms": 5, "paths": 7, "further_tops_looked_at": 7}}, "forms": [{"form": "A", "atoms_between_sites": ["Mo", "Si"], "Mo_atom_farthest_off_a_site": {"neighbours_A": {"Si": [2.34, 2.35, 2.35, 2.38, 2.76], "Mo": [2.48, 2.48, 2.82]}, "next_atom_beyond_those_A": 3.3, "Voronoi_volume_A3": 13.0, "from_the_nearest_Mo_site_A": 2.22}, "host_atoms_well_off_their_sites": 2, "over_the_lowest_form_eV": {"r²SCAN": 0.0}}, {"form": "B", "antisites": ["Mo on Si"], "atoms_between_sites": ["Si", "Si"], "Mo_atom_farthest_off_a_site": {"neighbours_A": {"Si": [2.49, 2.56, 2.76, 2.76, 2.89, 2.89, 2.97], "Mo": [2.59, 2.59, 2.77, 2.77, 2.97]}, "next_atom_beyond_those_A": 3.24, "Voronoi_volume_A3": 14.7, "from_the_nearest_Mo_site_A": 2.32}, "host_atoms_well_off_their_sites": 2, "over_the_lowest_form_eV": {"r²SCAN": 0.96}}, {"form": "C", "antisites": ["Mo on Si"], "atoms_between_sites": ["Si"], "Mo_atom_farthest_off_a_site": {"neighbours_A": {"Mo": [2.57, 2.75, 2.75, 2.76, 2.76], "Si": [2.57, 2.58, 2.62, 2.63, 2.63, 2.63, 2.7, 3.21, 3.22]}, "next_atom_beyond_those_A": 4.05, "Voronoi_volume_A3": 13.3, "from_the_nearest_Mo_site_A": 2.49, "moment_muB": 0.65}, "host_atoms_well_off_their_sites": 2, "over_the_lowest_form_eV": {"r²SCAN": 0.97}}, {"form": "D", "atoms_between_sites": ["Mo", "Si", "Si"], "Mo_atom_farthest_off_a_site": {"neighbours_A": {"Si": [2.11, 2.11, 2.63, 2.63, 2.63, 2.63], "Mo": [2.49, 2.49]}, "next_atom_beyond_those_A": 3.17, "Voronoi_volume_A3": 12.2, "from_the_nearest_Mo_site_A": 2.26, "Bader_charge_e": -0.87}, "host_atoms_well_off_their_sites": 1, "over_the_lowest_form_eV": {"r²SCAN": 1.38}}], "main_hops": [{"hop": 1, "between_forms": ["A", "A"], "atoms_that_move_A": [["Si", 1.44], ["Si", 1.44], ["Mo", 1.35]], "Si_at_the_top": {"neighbours_A": {"Mo": [2.27, 2.42, 2.42, 2.51], "Si": [2.35, 2.35, 2.54, 2.74]}, "next_atom_beyond_those_A": 3.19, "Voronoi_volume_A3": 12.5, "Bader_charge_e": 0.15}, "top_over_its_two_ends_eV": {"r²SCAN": [0.81, 0.81]}, "top_over_the_lowest_form_eV": {"r²SCAN": 0.81}}, {"hop": 2, "between_forms": ["A", "A"], "atoms_that_move_A": [["Si", 1.93], ["Mo", 1.31]], "Si_at_the_top": {"neighbours_A": {"Mo": [2.12, 2.17], "Si": [2.25]}, "next_atom_beyond_those_A": 2.55, "Voronoi_volume_A3": 11.7, "Bader_charge_e": 0.57}, "top_over_its_two_ends_eV": {"r²SCAN": [1.39, 1.39]}, "top_over_the_lowest_form_eV": {"r²SCAN": 1.39}}], "lowest_route_in_any_direction": {"hops_in_a_repeat": 3, "repeat_A": 3.2, "highest_hop": 2, "migration_barrier_eV": {"r²SCAN": 1.39, "PBEsol": 1.23, "RPBE": 1.26}}}], "at_the_interface": [{"defect": "the Mo interstitial", "searched": {"PET-MAD": {"starts": 366, "forms": 54, "paths": 569}, "r²SCAN": {"forms": 11, "paths": 6, "further_tops_looked_at": 12}}, "forms": [{"form": "A", "atoms_between_sites": ["Mo", "Si"], "Mo_atom_farthest_off_a_site": {"height_A": 0.35, "neighbours_A": {"N": [2.0, 2.01, 2.11]}, "next_atom_beyond_those_A": 2.65, "Voronoi_volume_A3": 13.3, "from_the_nearest_Mo_site_A": 2.96, "Bader_charge_e": 1.3}, "host_atoms_well_off_their_sites": 2, "over_the_lowest_form_eV": {"r²SCAN": 0.0}}, {"form": "B", "atoms_between_sites": ["Mo"], "Mo_atom_farthest_off_a_site": {"height_A": 0.11, "neighbours_A": {"N": [1.99, 2.08]}, "next_atom_beyond_those_A": 2.52, "Voronoi_volume_A3": 13.3, "from_the_nearest_Mo_site_A": 2.8, "Bader_charge_e": 0.97, "moment_muB": 0.04}, "host_atoms_well_off_their_sites": 1, "over_the_lowest_form_eV": {"r²SCAN": 0.21}}, {"form": "C", "atoms_between_sites": ["Mo", "Si"], "Mo_atom_farthest_off_a_site": {"height_A": 0.09, "neighbours_A": {"N": [2.04, 2.07]}, "next_atom_beyond_those_A": 2.47, "Voronoi_volume_A3": 13.2, "from_the_nearest_Mo_site_A": 2.89, "Bader_charge_e": 1.01}, "host_atoms_well_off_their_sites": 2, "over_the_lowest_form_eV": {"r²SCAN": 0.43}}, {"form": "D", "atoms_between_sites": ["Mo", "Si"], "Mo_atom_farthest_off_a_site": {"height_A": 0.1, "neighbours_A": {"N": [2.0, 2.08]}, "next_atom_beyond_those_A": 2.51, "Voronoi_volume_A3": 13.5, "from_the_nearest_Mo_site_A": 2.8, "Bader_charge_e": 0.95}, "host_atoms_well_off_their_sites": 1, "over_the_lowest_form_eV": {"r²SCAN": 0.45}}, {"form": "E", "atoms_between_sites": ["Mo", "Si"], "Mo_atom_farthest_off_a_site": {"height_A": -0.23, "neighbours_A": {"N": [2.05, 2.6], "Si": [2.42, 2.47, 2.48], "Mo": [2.46, 2.71]}, "next_atom_beyond_those_A": 2.86, "Voronoi_volume_A3": 13.7, "from_the_nearest_Mo_site_A": 2.48, "Bader_charge_e": 0.61}, "host_atoms_well_off_their_sites": 2, "over_the_lowest_form_eV": {"r²SCAN": 0.59}}, {"form": "F", "atoms_between_sites": ["Mo", "Si"], "Mo_atom_farthest_off_a_site": {"height_A": -0.31, "neighbours_A": {"N": [1.96]}, "next_atom_beyond_those_A": 2.36, "Voronoi_volume_A3": 14.3, "from_the_nearest_Mo_site_A": 2.61, "Bader_charge_e": 0.53}, "host_atoms_well_off_their_sites": 2, "over_the_lowest_form_eV": {"r²SCAN": 0.86}}, {"form": "G", "atoms_between_sites": ["Mo", "Si"], "Mo_atom_farthest_off_a_site": {"height_A": 0.1, "neighbours_A": {"N": [1.99, 2.14]}, "next_atom_beyond_those_A": 2.43, "Voronoi_volume_A3": 12.9, "from_the_nearest_Mo_site_A": 2.48, "Bader_charge_e": 1.05}, "host_atoms_well_off_their_sites": 2, "over_the_lowest_form_eV": {"r²SCAN": 1.04}}, {"form": "H", "atoms_between_sites": ["Mo"], "Mo_atom_farthest_off_a_site": {"height_A": -0.29, "neighbours_A": {"N": [1.95]}, "next_atom_beyond_those_A": 2.34, "Voronoi_volume_A3": 13.4, "from_the_nearest_Mo_site_A": 2.27, "Bader_charge_e": 0.39}, "host_atoms_well_off_their_sites": 1, "over_the_lowest_form_eV": {"r²SCAN": 1.06}}, {"form": "I", "atoms_between_sites": ["Mo", "Si"], "Mo_atom_farthest_off_a_site": {"height_A": -0.1, "neighbours_A": {"N": [2.09, 2.37, 2.44], "Si": [2.46, 2.48, 2.49, 2.74, 2.86], "Mo": [2.77]}, "next_atom_beyond_those_A": 3.17, "Voronoi_volume_A3": 13.5, "from_the_nearest_Mo_site_A": 2.63, "Bader_charge_e": 0.72}, "host_atoms_well_off_their_sites": 2, "over_the_lowest_form_eV": {"r²SCAN": 1.17}}, {"form": "J", "atoms_between_sites": ["Mo", "Si"], "Mo_atom_farthest_off_a_site": {"height_A": -0.18, "neighbours_A": {"N": [2.08, 2.4, 2.63], "Si": [2.41, 2.49, 2.5, 2.62, 2.89], "Mo": [2.61]}, "next_atom_beyond_those_A": 3.19, "Voronoi_volume_A3": 13.3, "from_the_nearest_Mo_site_A": 2.56, "Bader_charge_e": 0.62}, "host_atoms_well_off_their_sites": 2, "over_the_lowest_form_eV": {"r²SCAN": 1.42}}], "main_hops": [{"hop": 1, "between_forms": ["C", "E"], "atoms_that_move_A": [["Mo", 1.81], ["Si", 1.39], ["Si", 1.23]], "Mo_at_the_top": {"height_A": -0.17, "neighbours_A": {"N": [2.12, 2.23], "Si": [2.32, 2.51]}, "next_atom_beyond_those_A": 2.91, "Voronoi_volume_A3": 14.8, "Bader_charge_e": 0.77, "moment_muB": 0.95}, "top_over_its_two_ends_eV": {"r²SCAN": [1.74, 1.58]}, "top_over_the_lowest_form_eV": {"r²SCAN": 2.17}}, {"hop": 2, "between_forms": ["C", "H"], "atoms_that_move_A": [["Mo", 2.16], ["Si", 1.73]], "Mo_at_the_top": {"height_A": -0.4, "neighbours_A": {"N": [1.99], "Si": [2.31, 2.51], "Mo": [2.6]}, "next_atom_beyond_those_A": 2.71, "Voronoi_volume_A3": 14.3, "Bader_charge_e": 0.47}, "top_over_its_two_ends_eV": {"r²SCAN": [1.92, 1.29]}, "top_over_the_lowest_form_eV": {"r²SCAN": 2.35}}, {"hop": 3, "between_forms": ["J", "E"], "atoms_that_move_A": [["Mo", 2.15]], "Mo_at_the_top": {"height_A": -0.32, "neighbours_A": {"N": [2.04], "Si": [2.27]}, "next_atom_beyond_those_A": 2.54, "Voronoi_volume_A3": 15.6, "Bader_charge_e": 0.62, "moment_muB": 0.73}, "top_over_its_two_ends_eV": {"r²SCAN": [1.03, 1.86]}, "top_over_the_lowest_form_eV": {"r²SCAN": 2.44}}, {"hop": 4, "between_forms": ["I", "F"], "atoms_that_move_A": [["Mo", 3.04], ["Si", 1.06], ["Si", 0.84]], "Mo_at_the_top": {"height_A": -0.09, "neighbours_A": {"N": [2.15, 2.15]}, "next_atom_beyond_those_A": 2.44, "Voronoi_volume_A3": 14.1, "Bader_charge_e": 0.81, "moment_muB": 0.75}, "top_over_its_two_ends_eV": {"r²SCAN": [1.3, 1.61]}, "top_over_the_lowest_form_eV": {"r²SCAN": 2.47}}], "lowest_route_along_[-111]": {"hops_in_a_repeat": 7, "repeat_A": {"[-111]": 4.5, "the normal to [-111]": 7.84}, "highest_hop": 4, "migration_barrier_eV": {"r²SCAN": 2.47, "PBEsol": 2.43, "RPBE": 2.33}}, "lowest_route_along_the_normal_to_[-111]": {"hops_in_a_repeat": 7, "repeat_A": {"[-111]": 4.5, "the normal to [-111]": 7.84}, "highest_hop": 4, "migration_barrier_eV": {"r²SCAN": 2.47, "PBEsol": 2.43, "RPBE": 2.33}}}], "result": {"in the perfect crystal": {"migration_barrier_eV": {"r²SCAN": 1.39, "PBEsol": 1.23, "RPBE": 1.26}}, "along [-111]": {"migration_barrier_eV": {"r²SCAN": 2.47, "PBEsol": 2.43, "RPBE": 2.33}}, "along the normal to [-111]": {"migration_barrier_eV": {"r²SCAN": 2.47, "PBEsol": 2.43, "RPBE": 2.33}}, "segregation_energy_eV_negative_if_bound": {"r²SCAN": -8.22, "PBEsol": -8.42, "RPBE": -7.55}, "easiest_top_over_the_lowest_state_in_the_perfect_crystal_eV": {"r²SCAN": -5.75, "PBEsol": -5.99, "RPBE": -5.22}, "easiest_direction_less_the_perfect_crystal_eV": {"r²SCAN": 1.09, "PBEsol": 1.2, "RPBE": 1.07}, "agreement": "The methods agree on the sign. In r²SCAN, PBEsol and RPBE the migration barrier is higher along the interface. They span 0.13 eV, or 11% of the largest.", "with_the_segregation_energy_counted": {"about": "That difference plus the segregation energy is the change in the activation energy of the flux that this defect carries, while it's dilute and in equilibrium with the perfect crystal. A strongly bound one soon fills its sites, and then gains less. Another defect may carry more.", "easiest_direction_less_the_perfect_crystal_eV": {"r²SCAN": -7.13, "PBEsol": -7.22, "RPBE": -6.48}, "agreement": "The methods agree on the sign. In r²SCAN, PBEsol and RPBE that flux has a lower activation energy along the interface. They span 0.74 eV, or 10% of the largest."}, "log10_rates": {"about": "The common logarithm of (kT/h) exp(−E/kT), per second, with that migration barrier as E. The prefactor is assumed, and entropies and correlation are left out, so it may be off by a few powers of ten. It's for a defect that is already there.", "at_100_C": {"easiest direction": {"r²SCAN": -20.5, "PBEsol": -19.9, "RPBE": -18.6, "spread": 1.9}, "perfect crystal": {"r²SCAN": -5.9, "PBEsol": -3.7, "RPBE": -4.1, "spread": 2.2}}, "at_400_C": {"easiest direction": {"r²SCAN": -5.3, "PBEsol": -5.0, "RPBE": -4.3, "spread": 1.0}, "perfect crystal": {"r²SCAN": 2.7, "PBEsol": 3.9, "RPBE": 3.7, "spread": 1.2}}}}, "structures": {"of": "the Mo interstitial, at the interface, relaxed in r²SCAN", "cell_A": [[9.0347, 0.0, 0.0], [4.4959, 7.8367, 0.0], [0.5034, -0.3891, 24.8409]], "interface_at_z_A": 12.42, "symbols": "Si Si Si Si Si Si Si Si Ta Ta Ta Ta Ta Ta Ta Ta Ta N N N N N N N N N Mo Mo Mo Mo Si Si Si Si Si Si Si Si Si Si Si Si Si Si Si Si Si Si Si Si Si Si Si Si Si Si Si Si Si Si Si Si Si Si Si Si Si Si Si Si N N N N N N N N N Ta Ta Ta Ta Ta Ta Ta Ta Ta N N N N N N N N N Ta Ta Ta Ta Ta Ta Ta Ta Ta N N N N N N N N N Si Si Si Si Mo Mo Mo Mo Mo Mo Mo Mo Mo Mo Mo Mo Mo Mo Mo Mo Mo Mo Mo Mo Mo Mo Mo", "lowest_form_A": [[5.33, 1.34, 23.78], [2.99, 2.55, 23.76], [9.59, 1.34, 23.72], [7.54, 2.62, 24.21], [7.45, 5.04, 23.71], [5.28, 6.55, 23.71], [11.97, 5.19, 24.12], [9.71, 6.55, 23.77], [3.0, 3.5, 20.78], [1.52, 0.86, 20.77], [4.47, 6.08, 20.78], [9.02, 3.48, 20.84], [7.52, 0.87, 20.87], [10.54, 6.08, 20.79], [6.01, 3.48, 20.86], [4.5, 0.86, 20.8], [7.51, 6.12, 20.77], [10.51, 4.34, 21.98], [9.16, 1.66, 22.0], [12.02, 6.95, 21.99], [7.5, 4.51, 22.0], [5.9, 1.68, 22.08], [8.97, 6.95, 22.12], [4.48, 4.36, 21.99], [2.97, 1.72, 22.11], [6.0, 6.96, 22.06], [2.98, -0.02, 23.65], [7.5, -0.09, 23.97], [5.16, 3.94, 23.97], [9.79, 3.93, 23.94], [10.36, 7.57, 1.3], [3.57, 1.01, 1.24], [5.87, 7.58, 1.18], [8.13, 1.0, 1.3], [8.14, 3.66, 1.4], [5.82, 4.97, 1.3], [3.6, 3.64, 1.3], [10.34, 4.93, 1.35], [11.52, 5.62, 3.56], [9.22, 6.91, 3.53], [6.99, 5.63, 3.54], [4.71, 6.91, 3.56], [9.27, 1.69, 3.55], [6.96, 2.98, 3.58], [4.73, 1.69, 3.57], [2.45, 2.98, 3.53], [3.6, 3.66, 5.8], [10.37, 4.96, 5.83], [8.13, 3.66, 5.82], [5.84, 4.95, 5.8], [5.86, 7.58, 5.82], [8.11, 1.03, 5.81], [10.38, 7.58, 5.82], [3.58, 1.03, 5.82], [4.72, 1.71, 8.09], [2.45, 2.99, 8.07], [9.26, 1.69, 8.09], [6.98, 3.01, 8.08], [7.03, 5.64, 8.0], [4.71, 6.93, 8.08], [11.5, 5.62, 8.1], [9.23, 6.91, 8.08], [5.74, -0.13, 10.26], [3.58, 1.08, 10.46], [5.89, 7.53, 10.43], [8.09, 1.15, 10.37], [8.19, 3.62, 10.34], [5.89, 5.07, 10.05], [3.56, 3.62, 10.3], [10.42, 4.88, 10.38], [10.51, 4.26, 13.71], [9.15, 1.77, 13.74], [12.01, 6.93, 13.9], [7.49, 4.33, 13.82], [6.03, 1.71, 13.85], [9.07, 6.98, 13.77], [4.49, 4.34, 13.81], [2.85, 1.77, 13.71], [5.96, 6.98, 13.8], [3.0, 3.49, 15.05], [1.49, 0.86, 15.11], [4.49, 6.07, 15.08], [8.99, 3.49, 15.07], [7.55, 0.87, 15.1], [10.5, 6.05, 15.08], [6.0, 3.45, 15.06], [4.5, 0.9, 15.06], [7.5, 6.08, 15.07], [10.51, 4.34, 16.51], [9.02, 1.74, 16.54], [12.02, 6.96, 16.54], [7.5, 4.34, 16.51], [6.02, 1.72, 16.52], [9.01, 6.97, 16.51], [4.5, 4.35, 16.5], [3.0, 1.73, 16.52], [6.01, 6.95, 16.54], [3.0, 3.47, 17.92], [1.5, 0.86, 17.94], [4.5, 6.09, 17.93], [9.02, 3.48, 17.94], [7.52, 0.86, 17.96], [10.52, 6.09, 17.94], [6.0, 3.48, 17.94], [4.51, 0.86, 17.94], [7.51, 6.09, 17.93], [10.52, 4.35, 19.33], [9.03, 1.74, 19.36], [12.02, 6.96, 19.34], [7.51, 4.35, 19.35], [6.01, 1.74, 19.37], [9.02, 6.96, 19.34], [4.5, 4.35, 19.33], [3.01, 1.75, 19.33], [5.99, 6.96, 19.32], [7.14, 4.74, 12.18], [6.44, 1.14, 12.26], [4.73, 4.64, 12.13], [10.45, 2.7, 12.8], [8.11, 6.26, 1.27], [12.64, 6.26, 1.35], [5.84, 2.32, 1.34], [10.38, 2.33, 1.27], [9.24, 4.3, 3.58], [4.73, 4.3, 3.57], [6.99, 0.39, 3.57], [2.48, 0.38, 3.55], [10.37, 2.35, 5.82], [5.86, 2.34, 5.83], [12.62, 6.28, 5.82], [8.11, 6.27, 5.81], [2.47, 0.39, 8.11], [7.0, 0.39, 8.11], [4.7, 4.31, 8.03], [9.25, 4.31, 8.09], [8.11, 6.27, 10.33], [12.66, 6.22, 10.29], [5.85, 2.48, 10.27], [10.37, 2.34, 10.33], [12.05, -0.11, 12.77], [10.71, 6.43, 12.28], [13.21, 7.79, 12.48]], "top_of_the_easiest_route_A": [[5.33, 1.34, 23.78], [2.99, 2.55, 23.76], [9.59, 1.34, 23.72], [7.54, 2.62, 24.21], [7.45, 5.04, 23.71], [5.28, 6.55, 23.71], [11.97, 5.19, 24.12], [9.71, 6.55, 23.77], [3.0, 3.5, 20.78], [1.52, 0.86, 20.77], [4.47, 6.08, 20.78], [9.02, 3.48, 20.84], [7.52, 0.87, 20.87], [10.54, 6.08, 20.79], [6.01, 3.48, 20.86], [4.5, 0.86, 20.8], [7.51, 6.12, 20.77], [10.51, 4.34, 21.98], [9.16, 1.66, 22.0], [12.02, 6.95, 21.99], [7.5, 4.51, 22.0], [5.9, 1.68, 22.08], [8.97, 6.95, 22.12], [4.48, 4.36, 21.99], [2.97, 1.72, 22.11], [6.0, 6.96, 22.06], [2.98, -0.02, 23.65], [7.5, -0.09, 23.97], [5.16, 3.94, 23.97], [9.79, 3.93, 23.94], [10.36, 7.56, 1.3], [3.58, 1.0, 1.23], [5.88, 7.56, 1.17], [8.14, 0.98, 1.29], [8.15, 3.64, 1.4], [5.83, 4.96, 1.29], [3.61, 3.62, 1.3], [10.35, 4.92, 1.34], [11.53, 5.59, 3.55], [9.22, 6.88, 3.53], [7.0, 5.59, 3.54], [4.72, 6.88, 3.54], [9.28, 1.66, 3.54], [6.98, 2.95, 3.56], [4.74, 1.66, 3.56], [2.46, 2.95, 3.53], [3.62, 3.62, 5.81], [10.39, 4.91, 5.81], [8.15, 3.62, 5.8], [5.86, 4.91, 5.81], [5.87, 7.53, 5.8], [8.13, 0.99, 5.8], [10.39, 7.53, 5.79], [3.6, 0.99, 5.79], [4.72, 1.64, 8.0], [2.49, 2.93, 8.08], [9.29, 1.64, 8.06], [7.03, 2.98, 8.01], [7.01, 5.56, 8.08], [4.75, 6.87, 8.06], [11.53, 5.55, 8.07], [9.24, 6.85, 8.04], [5.77, -0.26, 10.23], [3.58, 0.96, 10.29], [5.92, 7.48, 10.39], [8.13, 1.12, 10.31], [8.18, 3.62, 10.31], [5.91, 4.93, 10.4], [3.63, 3.56, 10.37], [10.43, 4.81, 10.38], [10.51, 4.24, 13.73], [9.15, 1.78, 13.74], [12.01, 6.94, 13.91], [7.46, 4.49, 13.76], [6.0, 1.77, 13.74], [8.96, 6.87, 13.78], [4.42, 4.47, 13.84], [2.85, 1.85, 13.78], [6.11, 6.9, 13.75], [2.98, 3.5, 15.11], [1.51, 0.85, 15.07], [4.52, 6.14, 15.1], [8.95, 3.52, 15.03], [7.56, 0.92, 15.07], [10.49, 6.07, 15.1], [6.0, 3.52, 15.09], [4.45, 0.89, 14.99], [7.5, 6.11, 15.19], [10.49, 4.35, 16.52], [9.01, 1.75, 16.53], [12.02, 6.99, 16.55], [7.49, 4.36, 16.54], [6.0, 1.75, 16.5], [9.02, 6.99, 16.53], [4.5, 4.38, 16.54], [3.0, 1.74, 16.51], [5.99, 6.97, 16.56], [2.99, 3.49, 17.94], [1.49, 0.88, 17.93], [4.49, 6.1, 17.95], [9.01, 3.48, 17.94], [7.51, 0.88, 17.95], [10.51, 6.11, 17.94], [6.0, 3.48, 17.95], [4.51, 0.88, 17.93], [7.5, 6.1, 17.96], [10.52, 4.35, 19.33], [9.02, 1.75, 19.35], [12.02, 6.97, 19.34], [7.51, 4.35, 19.36], [6.01, 1.74, 19.37], [9.02, 6.98, 19.34], [4.5, 4.36, 19.34], [3.01, 1.75, 19.34], [5.98, 6.97, 19.33], [7.56, 6.04, 12.71], [6.53, 0.94, 12.2], [3.72, 5.15, 12.37], [10.56, 2.61, 12.83], [8.11, 6.24, 1.25], [12.64, 6.25, 1.34], [5.84, 2.31, 1.33], [10.38, 2.32, 1.25], [9.26, 4.27, 3.55], [4.74, 4.27, 3.55], [7.0, 0.36, 3.55], [2.49, 0.35, 3.52], [10.39, 2.31, 5.79], [5.88, 2.3, 5.79], [12.64, 6.23, 5.8], [8.12, 6.22, 5.78], [2.49, 0.33, 8.04], [7.02, 0.34, 8.05], [4.76, 4.24, 8.04], [9.28, 4.26, 8.05], [8.12, 6.2, 10.28], [12.71, 6.23, 10.2], [5.88, 2.29, 10.15], [10.4, 2.27, 10.31], [8.81, 0.01, 12.45], [10.61, 6.32, 12.32], [14.45, 3.29, 12.33]]}, "notes_on_the_results": {"doubts": ["For the Mo interstitial, at the interface: the final single point at its highest point along [-111] is magnetic, which lowers it by 0.09 eV in r²SCAN, and it wasn't relaxed in that state.", "For the Mo interstitial, at the interface: the final single point at its highest point along the normal to [-111] is magnetic, which lowers it by 0.09 eV in r²SCAN, and it wasn't relaxed in that state."]}, "run_times": ["search for forms and paths on the learned potential PET-MAD (142 atoms): 6,826 s on 16 vCPUs (AMD EPYC).", "r²SCAN relaxations of forms, paths and saddles in the DFT code, 36 runs (82 to 142 atoms): 201 to 12,175 s each on 8 vCPUs (AMD EPYC, Intel Xeon).", "search for forms and paths on the learned potential PET-MAD, 15 runs (82 to 142 atoms): 30 to 1,693 s each on 8 vCPUs (AMD EPYC, Intel Xeon).", "r²SCAN single point, with a search for lower electronic states, in the DFT code, 14 runs (142 atoms): 44 to 69 s each on one H200.", "PBEsol stresses of the perfect crystal, for its lattice, in the DFT code (3 atoms): 20 s on 16 vCPUs (AMD EPYC).", "PBEsol single point, with a search for lower electronic states, in the DFT code, 4 runs (141 to 142 atoms): 24 to 40 s each on one H200.", "RPBE stresses of the perfect crystal, for its lattice, in the DFT code (3 atoms): 19 s on 16 vCPUs (AMD EPYC).", "RPBE single point, with a search for lower electronic states, in the DFT code, 4 runs (141 to 142 atoms): 25 to 42 s each on one H200.", "r²SCAN single point, with a search for lower electronic states, in the DFT code, 3 runs (141 to 433 atoms): 63 to 97 s each on one H100.", "r²SCAN single point, with a search for lower electronic states, in the DFT code, 9 runs (81 to 82 atoms): 231 to 1,080 s each on 8 vCPUs (AMD EPYC, AMD EPYC 9755).", "PBEsol single point, with a search for lower electronic states, in the DFT code, 5 runs (81 to 82 atoms): 78 to 863 s each on 8 vCPUs (AMD EPYC, Intel Xeon).", "RPBE single point, with a search for lower electronic states, in the DFT code, 5 runs (81 to 82 atoms): 89 to 262 s each on 8 vCPUs (AMD EPYC, AMD EPYC 9755, Intel Xeon).", "r²SCAN relaxation (82 atoms): 52 s on 8 vCPUs (AMD EPYC).", "rev-vdW-DF2 stresses of the perfect crystal, for its lattice, in the DFT code (3 atoms): 36 s on 16 vCPUs (Intel Xeon).", "rev-vdW-DF2 single point, with a search for lower electronic states, in the DFT code, 2 runs (81 to 82 atoms): 104 to 112 s each on 8 vCPUs (AMD EPYC).", "r²SCAN relaxation (433 atoms): 21 s on one H100.", "PBEsol single point, with a search for lower electronic states, in the DFT code, 2 runs (432 to 433 atoms): 19 to 35 s each on one H100.", "RPBE single point, with a search for lower electronic states, in the DFT code, 2 runs (432 to 433 atoms): 30 to 32 s each on one H100.", "rev-vdW-DF2 single point, with a search for lower electronic states, in the DFT code, 2 runs (432 to 433 atoms): 34 to 39 s each on one H100."]}